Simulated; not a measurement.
{"material": "P6₃/mmc CaIn₂P₂(0001) on P6₃/mmc Al₅C₃N(0001)", "family": "junctions of semiconductors and insulators", "design": {"substrate": "Al5C3N", "film": "CaIn2P2", "fit": 1}, "method": "One abrupt interface between two stoichiometric slabs in vacuum, at 0 K, with the film strained to the substrate. Indices are on the axes of each space group's standard setting. Each crystal was relaxed beforehand in r²SCAN+rVV10 in VASP. The learned potential PET-MAD ranked its faces and endings, and with D3 chose the arrangement, and but for magnetic metals and some other magnets set the film's thinning and inner displacements and each slab's far face, which DFT holds as they are. r²SCAN+rVV10 in our DFT code (PAW, 480 eV, dipole correction) relaxed up to 6 Å on each side of the interface, and the same atoms of each slab alone, for up to three pairs of endings. The values are those of the pair with the highest work of separation less the cost of its two cuts, which is the potential's less what the bare slabs gain in DFT. Band edges are those of the unstrained bulk crystals in HSE06, plus any spin–orbit shift from r²SCAN in VASP, lined up by the atoms' potentials in each slab's middle, and followed to the interface along any field there.", "check_against_measurements": {"summary": "The valence offsets were compared with published measurements on 103 pairs, whatever face was measured, and the conduction offsets on 40, many of them derived from measured gaps. They were 0.91 and 0.93 eV off (root mean square). Half of the valence offsets were within 0.38 eV, but 19 missed by over 1 eV, and the worst by 3.9 eV. Sorted afterwards, those with a face that is said to be made neutral by a partly filled plane, or with a warning of a field, did no better than predicting no change, and those with a gap of over 6 eV were about 1.2 eV off. The work and the dipole are unchecked. About a fifth of the library was added after this comparison: most of its magnets, ordered alloys and semimetals, every crystal of over 24 atoms, and those with Pr, Nd or a noble gas.", "properties": {"valence offset": {"bar": "missed, with a mean error in a change of 0.92 eV, against a bar of 0.35 and 1.76 for predicting no change", "least_change_taken_as_resolved": "0.95 eV"}, "conduction offset": {"bar": "missed, with a mean error in a change of 0.70 eV, against a bar of 0.35 and 1.42 for predicting no change", "least_change_taken_as_resolved": "0.95 eV"}}}, "warnings": ["Nothing tests how far the two crystals would react in time, or whether this interface could be grown. Other faces, endings or oxygen contents can give very different values."], "caution": "Some of these results are doubtful; see the notes after them.", "substrate": {"formula": "Al5C3N", "space_group": "P6_3/mmc", "lattice_lengths_A": [3.322, 3.322, 20.757], "face": "(0001)", "cells_in_the_ending": 1, "outer_planes_before_relaxing": "AlC, Al at 2.2 Å", "on_the_relaxed_bare_face": "each element's outermost atom lies at a depth of 0.0 Å for Al, 0.2 Å for C and 8.4 Å for N", "hse06_gap_eV": 2.3, "r2scan_rvv10_gap_without_spin_orbit_coupling_eV": 1.8, "spin_orbit_coupling_included": false, "bare_ionisation_energy_eV": 4.83, "bare_electron_affinity_eV": 2.53}, "film": {"formula": "CaIn2P2", "space_group": "P6_3/mmc", "lattice_lengths_A": [4.036, 4.036, 17.422], "face": "(0001)", "cells_in_the_ending": 1, "outer_planes_before_relaxing": "In, P at 1.2 Å, Ca at 3.0 Å", "on_the_relaxed_bare_face": "each element's outermost atom lies at a depth of 0.0 Å for In, 1.6 Å for P and 3.6 Å for Ca", "note": "The lattice lengths are the unstrained crystal's, and the bare levels the strained film's.", "hse06_gap_eV": 1.14, "r2scan_rvv10_gap_without_spin_orbit_coupling_eV": 0.86, "spin_orbit_coupling_included": true, "bare_ionisation_energy_eV": 4.32, "bare_electron_affinity_eV": 3.18}, "fit": "3 cells of CaIn₂P₂(0001) on 4 of Al₅C₃N(0001), with [01-10] along [11-20], in 38.2 Å² and 117 atoms; the film is strained by −4.9% and −4.9% in the plane and +3.3% along its normal", "values": {"valence_offset_eV": 1.67, "conduction_offset_eV": 0.51, "work_of_separation_J_per_m2": 0.86, "shortest_distance_across_A": 2.5, "interface_dipole_eV": 1.16, "alignment": "staggered (type II), with the lower conduction edge in Al₅C₃N and the higher valence edge in CaIn₂P₂"}, "standard_errors": {}, "definitions": {"valence_offset_eV": "The film's valence edge less the substrate's.", "conduction_offset_eV": "The film's conduction edge less the substrate's.", "work_of_separation_J_per_m2": "The energy to part the interface into two relaxed slabs, with the film still strained.", "shortest_distance_across_A": "The shortest distance between an atom of the substrate and one of the film.", "interface_dipole_eV": "How far joining raises the film's levels against the substrate's, from where a common vacuum level puts them."}, "search": ["the learned potential PET-MAD, with D3's dispersion, relaxed 32 placings of 2 pairs of endings, and has a work of separation of 0.82 J/m² for this one", "Al₅C₃N ends, before relaxing and in one cell of its face, in AlC, Al at 2.2 Å", "CaIn₂P₂ ends, before relaxing and in one cell of its face, in In, P at 1.2 Å, Ca at 3.0 Å"], "other_endings": ["in the same DFT with Al₅C₃N ending in AlN, AlC at 2.1 Å, which ranks 0.19 J/m² behind: valence offset +1.80 eV, conduction offset +0.64 eV, dipole +0.85 eV and work of separation 0.66 J/m², with a bare ionisation energy of 5.27 eV for Al₅C₃N and In–N nearest across (its joined cell's furthest atom, of N, moved 0.40 Å; less sure, for a field in a slab and states deep in a bare slab's gap)"], "bonding": "shortest distance across 2.50 Å (In–C, the film's atom first); contacts within 1.17 times their covalent radii and 0.7 Å of both atoms' shortest: In–C 2.6 per nm² at 2.50 Å, In–Al 2.6 per nm² at 2.65 Å", "structure": {"cell_A": [[6.645, 0.0, 0.0], [-3.322, 5.754, 0.0], [0.0, 0.0, 60.48]], "symbols": "Al N Al C Al C Al C Al Al N Al C Al C Al C Al Al N Al C Al C Al C Al Al N Al C Al C Al C Al Al N Al C Al C Al C Al Al N Al C Al C Al C Al Al N Al C Al C Al C Al Al N Al C Al C Al C Al In P Ca P In In P Ca P In In P Ca P In In P Ca P In In P Ca P In In P Ca P In In P Ca P In In P Ca P In In P Ca P In", "substrate_atoms": 72, "positions_from_the_learned_potential_A": [[1.66, 0.96, 7.51], [-3.32, 5.75, 7.37], [3.32, 5.75, 9.4], [1.66, 0.96, 9.72], [1.66, 0.96, 11.63], [0.0, 0.0, 12.62], [-0.0, 1.92, 13.61], [-0.0, 1.92, 15.53], [0.0, 0.0, 15.82], [-0.0, 1.92, 17.81], [0.0, 0.0, 17.81], [0.0, 0.0, 19.8], [-0.0, 1.92, 20.09], [0.0, 1.92, 22.01], [3.32, 5.73, 23.02], [1.68, 0.95, 23.96], [1.67, 0.95, 25.87], [-0.0, 0.08, 26.2], [0.0, 3.83, 7.51], [-1.66, 2.87, 7.37], [4.98, 2.87, 9.4], [0.0, 3.83, 9.72], [0.0, 3.84, 11.63], [-1.66, 2.88, 12.62], [-1.66, 4.8, 13.61], [-1.66, 4.8, 15.53], [-1.66, 2.88, 15.82], [-1.66, 4.8, 17.81], [-1.66, 2.88, 17.81], [-1.66, 2.88, 19.8], [-1.66, 4.8, 20.09], [-1.67, 4.79, 22.0], [4.96, 2.89, 23.02], [0.0, 3.86, 23.96], [-0.0, 3.85, 25.87], [-1.59, 2.84, 26.2], [4.98, 0.96, 7.51], [0.0, 5.75, 7.37], [0.0, 5.75, 9.4], [4.99, 0.96, 9.72], [4.98, 0.96, 11.63], [3.32, 0.0, 12.62], [3.32, 1.92, 13.61], [3.32, 1.92, 15.53], [3.32, 0.0, 15.82], [3.32, 1.92, 17.81], [3.32, 0.0, 17.81], [3.32, 0.0, 19.8], [3.32, 1.92, 20.09], [3.32, 1.93, 22.0], [3.32, 0.0, 22.96], [4.96, 0.95, 23.97], [4.97, 0.95, 25.87], [3.32, 0.0, 26.27], [3.32, 3.83, 7.51], [1.66, 2.87, 7.37], [1.66, 2.87, 9.4], [3.32, 3.83, 9.72], [3.32, 3.84, 11.63], [1.66, 2.88, 12.62], [1.66, 4.8, 13.61], [1.66, 4.8, 15.53], [1.66, 2.88, 15.82], [1.66, 4.8, 17.81], [1.66, 2.88, 17.81], [1.66, 2.88, 19.8], [1.66, 4.8, 20.09], [1.67, 4.79, 22.0], [1.68, 2.89, 23.02], [3.32, 3.84, 24.04], [3.32, 3.84, 26.26], [1.59, 2.84, 26.2], [2.21, 5.75, 53.11], [3.32, 3.83, 51.78], [-2.22, 5.75, 50.01], [2.21, 5.75, 48.11], [3.32, 3.83, 46.85], [3.32, 3.82, 44.07], [2.21, 5.74, 42.81], [-2.22, 5.74, 40.96], [3.32, 3.83, 39.11], [2.21, 5.74, 37.85], [2.21, 5.75, 35.07], [3.32, 3.83, 33.81], [1.11, 0.0, 31.94], [2.26, 5.71, 30.12], [3.32, 3.83, 28.74], [2.21, 1.91, 53.11], [-0.0, 5.75, 51.78], [4.43, 1.91, 50.01], [2.21, 1.91, 48.11], [-0.0, 5.75, 46.85], [-0.0, 5.74, 44.07], [2.21, 1.91, 42.81], [4.43, 1.91, 40.96], [-0.0, 5.74, 39.11], [2.21, 1.91, 37.85], [2.21, 1.91, 35.07], [-0.0, 5.75, 33.81], [4.43, 1.9, 31.94], [2.22, 1.97, 30.12], [-0.0, 5.75, 28.92], [-1.11, 3.83, 53.11], [-0.0, 1.91, 51.78], [1.1, 3.83, 50.01], [-1.11, 3.83, 48.11], [-0.0, 1.91, 46.85], [-0.0, 1.91, 44.07], [-1.11, 3.82, 42.81], [1.1, 3.83, 40.96], [-0.0, 1.91, 39.11], [-1.11, 3.83, 37.85], [-1.11, 3.83, 35.07], [-0.0, 1.91, 33.81], [1.09, 3.83, 31.94], [-1.17, 3.8, 30.12], [-0.01, 1.91, 28.81]], "relaxed_positions_A": [[1.66, 0.96, 7.51], [-3.32, 5.75, 7.37], [3.32, 5.75, 9.4], [1.66, 0.96, 9.72], [1.66, 0.96, 11.63], [0.0, 0.0, 12.62], [0.0, 1.92, 13.61], [0.0, 1.92, 15.53], [0.0, 0.0, 15.82], [0.0, 1.92, 17.81], [0.0, 0.0, 17.81], [0.0, 0.0, 19.8], [0.0, 1.92, 20.09], [-0.0, 1.92, 22.02], [3.32, 5.73, 23.02], [1.69, 0.94, 23.97], [1.68, 0.95, 25.86], [-0.0, 0.1, 26.24], [0.0, 3.83, 7.51], [-1.66, 2.87, 7.37], [4.98, 2.87, 9.4], [0.0, 3.83, 9.72], [0.0, 3.84, 11.63], [-1.66, 2.88, 12.62], [-1.66, 4.8, 13.61], [-1.66, 4.8, 15.53], [-1.66, 2.88, 15.82], [-1.66, 4.8, 17.81], [-1.66, 2.88, 17.81], [-1.66, 2.88, 19.8], [-1.66, 4.8, 20.09], [-1.68, 4.78, 22.01], [4.96, 2.89, 23.02], [-0.0, 3.86, 23.97], [-0.0, 3.85, 25.86], [-1.58, 2.83, 26.24], [4.98, 0.96, 7.51], [0.0, 5.75, 7.37], [0.0, 5.75, 9.4], [4.99, 0.96, 9.72], [4.98, 0.96, 11.63], [3.32, 0.0, 12.62], [3.32, 1.92, 13.61], [3.32, 1.92, 15.53], [3.32, 0.0, 15.82], [3.32, 1.92, 17.81], [3.32, 0.0, 17.81], [3.32, 0.0, 19.8], [3.32, 1.92, 20.09], [3.32, 1.94, 22.01], [3.32, -0.0, 22.95], [4.96, 0.94, 23.97], [4.97, 0.95, 25.86], [3.32, -0.0, 26.3], [3.32, 3.83, 7.51], [1.66, 2.87, 7.37], [1.66, 2.87, 9.4], [3.32, 3.83, 9.72], [3.32, 3.84, 11.63], [1.66, 2.88, 12.62], [1.66, 4.8, 13.61], [1.66, 4.8, 15.53], [1.66, 2.88, 15.82], [1.66, 4.8, 17.81], [1.66, 2.88, 17.81], [1.66, 2.88, 19.8], [1.66, 4.8, 20.09], [1.68, 4.78, 22.01], [1.69, 2.89, 23.02], [3.32, 3.84, 24.1], [3.32, 3.84, 26.25], [1.58, 2.83, 26.24], [2.21, 5.75, 53.06], [3.32, 3.83, 51.73], [-2.22, 5.75, 49.96], [2.21, 5.75, 48.06], [3.32, 3.83, 46.8], [3.32, 3.83, 44.02], [2.21, 5.74, 42.76], [-2.22, 5.75, 40.91], [3.32, 3.83, 39.06], [2.21, 5.75, 37.8], [2.21, 5.75, 35.02], [3.32, 3.83, 33.76], [1.12, 0.01, 31.94], [2.26, 5.71, 30.1], [3.32, 3.83, 28.74], [2.21, 1.91, 53.06], [-0.0, 5.75, 51.73], [4.43, 1.92, 49.96], [2.21, 1.91, 48.06], [-0.0, 5.75, 46.8], [-0.0, 5.74, 44.02], [2.21, 1.91, 42.76], [4.43, 1.91, 40.91], [-0.0, 5.75, 39.06], [2.21, 1.91, 37.8], [2.21, 1.91, 35.02], [-0.0, 5.75, 33.76], [4.43, 1.89, 31.94], [2.22, 1.97, 30.1], [-0.0, 5.75, 28.94], [-1.11, 3.83, 53.06], [-0.0, 1.91, 51.73], [1.1, 3.83, 49.96], [-1.11, 3.83, 48.06], [-0.0, 1.91, 46.8], [-0.0, 1.91, 44.02], [-1.11, 3.83, 42.76], [1.1, 3.83, 40.91], [-0.0, 1.91, 39.06], [-1.11, 3.83, 37.8], [-1.11, 3.83, 35.02], [-0.0, 1.91, 33.76], [1.08, 3.84, 31.94], [-1.16, 3.81, 30.09], [-0.0, 1.91, 28.82]], "largest_force_eV_per_A": 0.028}, "notes_on_the_results": {"warnings": ["The slab of CaIn₂P₂ carries a field, by which its levels are put 0.28 eV lower at the interface than in its middle. The values are less sure for that.", "Alone, the slab of CaIn₂P₂ has states deep in its gap, as a face that isn't fully reconstructed does. Its bare levels, the dipole and the work may therefore be far from a real surface's, and so may the line-up where the crystals hardly bond.", "The joined cell has next to no gap in r²SCAN, so the offsets depend on how the states there are filled."]}, "run_times": ["structure search with the learned potential PET-MAD and D3 (117 atoms): 179 s on 16 vCPUs (AMD EPYC).", "r²SCAN+rVV10 potentials and edges of a bulk crystal in our DFT code, 2 runs (10 to 18 atoms): 10 to 14 s each on 16 vCPUs (AMD EPYC, Intel Xeon).", "HSE06 band edges of a bulk crystal in our DFT code, 2 runs (10 to 18 atoms): 8 to 13 s each on 16 vCPUs (AMD EPYC, Intel Xeon).", "r²SCAN+rVV10 relaxation of a slab in our DFT code, 5 runs (45 to 117 atoms): 67 to 720 s each on 16 vCPUs (AMD EPYC, Intel Xeon).", "r²SCAN+rVV10 single point of a slab in our DFT code, 5 runs (45 to 117 atoms): 45 to 242 s each on 16 vCPUs (Intel Xeon)."]}